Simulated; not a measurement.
{"formula": "Gd6Al2GeS14", "space_group": "P3", "property": "magnetic ordering temperature, exchange couplings and magnons", "method": {"name": "r²SCAN fit to collinear orders' energies, with a classical Monte Carlo", "program": "The DFT code and UppASD 6.0.2", "known_error": "Our tests had too few crystals with such spins to give its error."}, "notes": ["These values belong to the calculated collinear order, which may well not be the real one, and another order would have others.", "The couplings are from the energies of collinear orders, with the relaxed crystal held. 23 runs were made, in cells of up to 46 atoms. The k-meshes have 12 to 24 points.", "The model leaves out anisotropy, which can hold a collinear order against a small gain.", "The Curie–Weiss temperature is much rougher than an ordering temperature, and can have the wrong sign where couplings compete.", "A coupling's neighbours are the number of such pairs that an atom of its first site has, on average.", "With the same couplings, quantum spins S would have mean-field and Curie–Weiss temperatures (S + 1)/S times as large as these classical ones.", "The model leaves out the spins' dipolar energy, which matters where they order at a few kelvin.", "An element's sites are numbered as they come in the structure.", "The remaining notes are on the crystal's structure and ground state.", "The gap in r²SCAN is typically 20 to 30% too narrow, by our tests.", "r²SCAN can choose the wrong magnetic order, or give one to a crystal that really has none."], "caution": "Some of these results are doubtful; see the notes after them.", "structure": {"cell": {"a": 9.817, "c": 5.939}, "sites": [["Gd", "3d", 0.1103, 0.2983, 0], ["Gd", "3d", 0.4693, 0.4378, 0.5129], ["Al", "1a", 0, 0, 0.5861], ["Al", "1b", "1/3", "2/3", 0.7031], ["Ge", "1c", "2/3", "1/3", 0.0854], ["S", "1a", 0, 0, 0.2139], ["S", "1c", "2/3", "1/3", 0.7169], ["S", "3d", 0.0981, 0.5707, 0.9349], ["S", "3d", 0.185, 0.4265, 0.473], ["S", "3d", 0.2395, 0.1463, 0.7399], ["S", "3d", 0.4318, 0.1848, 0.2399]], "relaxed_in": "r²SCAN", "starting_structure": "a guess, made by putting other elements into another crystal's structure, and relaxing or resizing it with learned potentials"}, "values": {"curie_temperature_K": null, "mean_field_temperature_K": null, "curie_weiss_temperature_K": -8.2, "model_keeps_the_order": false, "magnon_bandwidth_meV": null, "mean_spins_with_what_they_induce_μB": {"Gd1": 7.0, "Gd2": 7.0}, "chief_couplings": [{"pair": "Gd1–Gd2", "distance_Å": 4.22, "neighbours": 1, "spins": "33% opposed", "J_meV": -0.01}, {"pair": "Gd1–Gd2", "distance_Å": 4.33, "neighbours": 2, "spins": "33% opposed", "J_meV": -0.09}, {"pair": "Gd1–Gd2", "distance_Å": 4.43, "neighbours": 1, "spins": "33% opposed", "J_meV": 0.03}, {"pair": "Gd1–Gd2", "distance_Å": 5.49, "neighbours": 1, "spins": "opposed", "J_meV": -0.19}, {"pair": "Gd1–Gd2", "distance_Å": 5.57, "neighbours": 1, "spins": "opposed", "J_meV": -0.04}, {"pair": "Gd1–Gd2", "distance_Å": 6.82, "neighbours": 1, "spins": "opposed", "J_meV": 0.04}, {"pair": "Gd1–Gd2", "distance_Å": 6.89, "neighbours": 1, "spins": "opposed", "J_meV": 0.05}, {"pair": "Gd1–Gd2", "distance_Å": 6.92, "neighbours": 1, "spins": "opposed", "J_meV": -0.01}, {"pair": "Gd1–Gd2", "distance_Å": 6.99, "neighbours": 1, "spins": "opposed", "J_meV": 0.01}, {"pair": "Gd1–Gd1", "distance_Å": 4.44, "neighbours": 2, "spins": "67% opposed", "J_meV": 0.06}, {"pair": "Gd1–Gd1", "distance_Å": 5.46, "neighbours": 2, "spins": "67% opposed", "J_meV": -0.73}, {"pair": "Gd1–Gd1", "distance_Å": 5.94, "neighbours": 2, "spins": "parallel", "J_meV": 0.02}, {"pair": "Gd2–Gd2", "distance_Å": 4.51, "neighbours": 2, "spins": "67% opposed", "J_meV": 0.06}, {"pair": "Gd2–Gd2", "distance_Å": 5.43, "neighbours": 2, "spins": "67% opposed", "J_meV": -1.16}, {"pair": "Gd2–Gd2", "distance_Å": 5.94, "neighbours": 2, "spins": "parallel", "J_meV": -0.04}]}, "ground_state": {"method": "r²SCAN", "program": "dft", "energy_above_hull_meV_per_atom": 0, "magnetic_order": "ferrimagnetic", "kind_of_order_is_decided_in_this_method": false}, "notes_on_the_results": {"notes": ["They are fitted to E = −Σ J e·e over pairs of unit vectors, so a positive J favours parallel spins. There are 16 couplings, out to 7.0 Å, which take in those of longer bonds. The fit misses the energies by 0.01 meV per spin, where those energies span 1.5 meV per spin. One of the orders lies 0.16 meV per spin below the calculated order.", "All of one atom's couplings add up to: Gd1 +0.58, Gd2 +0.75 meV. In such a sum each counts as positive where it favours this order. In the model, parallel spins lie 1.4 meV per spin above this order, with the structure held.", "Cooled in UppASD, the model ends in a spiral or canted state, 0.33 meV per spin below this order. That gain is 49.7% of the cooled state's energy. In that state the Gd2–Gd2 pairs at 5.43 Å that are parallel in this order have a mean cosine of −0.50, and the Gd2–Gd2 pairs at 5.43 Å that are opposed in this order have a mean cosine of −0.50.", "In a classical Monte Carlo (UppASD) the cooled state orders at 1.1 K, against 5.7 K in mean field. Since that state isn't the collinear order that was calculated, neither of its temperatures is given as a value.", "The remaining notes are on the crystal's structure and ground state.", "The magnetic order is undecided, since the lowest states are too close to rank with confidence. Its opposed Gd moments are equal, as in an antiferromagnet, and it counts as ferrimagnetic only because no symmetry relates their sites."]}, "run_times": {"this_property": ["r²SCAN single point, 21 runs (spin-polarised): from 15 s to 67 s (both of those: 46 atoms, 12 k-points) on 16 vCPUs, summing to 12 min.", "r²SCAN single point, 2 runs (23 atoms, 24 k-points, spin-polarised): 62 to 69 s each on 4 vCPUs (Intel Xeon).", "UppASD, classical Heisenberg Monte Carlo temperature scan with the model's ground state (6 spins and 48 couplings per cell, supercells of some thousands of spins): 23 s on 16 vCPUs (Intel Xeon).", "Together these used 3.3 vCPU-hours."]}}